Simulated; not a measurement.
{"series": "On bare β-Ga₂O₃(010), MCl₄ converts the oxide: one Ga atom leaves with Cl ligands, and the rest of the reagent stays", "what_changes": "the central atom M", "about": "These values are gathered from the members' own records, and the series may have further members that aren't given here. A pair of members is compared in the methods that have both. The methods disagree on it if two put it in opposite orders, each by more than any stated margin, and it's otherwise too close to tell if one is within that margin. Signs are counted likewise. A percentage is null where the mean size is within the margin. Agreement between methods doesn't show that they're right.", "quantities": [{"quantity": "the energy of the conversion, in eV", "methods_and_checks": ["A model of a step in thermal atomic layer etching. Materials and reagents are varied systematically, so this pair needn't be a known or workable etch. Each value is the energy of its equation's right side less the left, so a large positive one is a very unfavourable step. What isn't in square brackets is a gas. Each gas is the one written molecule, though some would condense or form dimers, as those of Al and Ga do strongly. A conversion counts from the free reagent and the bare surface, so it includes the binding of all that stays. The merely adsorbed reagent may lie far lower, so a negative value doesn't show that the oxide is etched. Plane-wave PAW DFT, with no zero-point terms. Learned potentials proposed the structures, r²SCAN+rVV10 converged them, and any other method is a single point on those. RPBE has no dispersion term, so can put a state that dispersion binds, as it does a large adsorbed molecule, far too high. This sort of step hasn't been checked against measurements on surfaces. With two or more ligands on the atom, one search alone can miss a far lower form. "], "members": [{"member": "Ge", "note": "[surface] + GeCl₄ → [converted surface, 1 Cl] + GaCl₃. In the converted surface, 1 of the surface's own O has changed site. That state's energy includes this, on which the methods can differ much. The whole face can rebuild to a lower form.", "r²SCAN+rVV10": -1.42, "HSE06-D3(BJ)": -1.63, "rev-vdW-DF2": -1.39, "RPBE": -1.64, "ωB97M-V": -1.57}, {"member": "Hf", "note": "[surface] + HfCl₄ → [converted surface, 1 Cl] + GaCl₃. In the converted surface, 1 of the surface's own O has changed site. That state's energy includes this, on which the methods can differ much. The whole face can rebuild to a lower form.", "r²SCAN+rVV10": -2.09, "HSE06-D3(BJ)": -2.39, "rev-vdW-DF2": -2.12, "RPBE": -2.26, "ωB97M-V": -2.32}, {"member": "Si", "note": "[surface] + SiCl₄ → [converted surface, 1 Cl] + GaCl₃. In the converted surface, 2 of the surface's own O have changed site. That state's energy includes this, on which the methods can differ much. The whole face can rebuild to a lower form.", "r²SCAN+rVV10": -3.12, "HSE06-D3(BJ)": -3.34, "rev-vdW-DF2": -2.87, "RPBE": -2.72, "ωB97M-V": -3.28}, {"member": "Sn", "note": "[surface] + SnCl₄ → [converted surface, 1 Cl] + GaCl₃. The whole face can rebuild to a lower form.", "r²SCAN+rVV10": -0.65, "HSE06-D3(BJ)": -0.67, "rev-vdW-DF2": -0.55, "RPBE": -0.28, "ωB97M-V": -0.65}, {"member": "Ti", "note": "[surface] + TiCl₄ → [converted surface, 1 Cl] + GaCl₃. The whole face can rebuild to a lower form.", "r²SCAN+rVV10": -2.03, "HSE06-D3(BJ)": -2.27, "rev-vdW-DF2": -1.93, "RPBE": -1.8, "ωB97M-V": -2.28}, {"member": "Zr", "note": "[surface] + ZrCl₄ → [converted surface, 1 Cl] + GaCl₃. In the converted surface, 2 of the surface's own O have changed site. That state's energy includes this, on which the methods can differ much. The whole face can rebuild to a lower form.", "r²SCAN+rVV10": -2.17, "HSE06-D3(BJ)": -2.53, "rev-vdW-DF2": -2.21, "RPBE": -2.38, "ωB97M-V": -2.4}], "agreement": {"margin": 0.03, "all methods but RPBE": {"on_each_member's_sign": {"agree": 6, "disagree": 0}, "on_each_pair's_order": {"agree": 15, "disagree": 0}}, "all methods": {"on_each_member's_sign": {"agree": 6, "disagree": 0}, "on_each_pair's_order": {"agree": 15, "disagree": 0}}, "HSE06-D3(BJ) against r²SCAN+rVV10": {"on_each_member's_sign": {"agree": 6, "disagree": 0}, "on_each_pair's_order": {"agree": 15, "disagree": 0}, "mean_difference": -0.225, "mean_absolute_difference_as_percent_of_the_mean_size": 11.8, "mean_absolute_difference_in_changes_between_members_as_percent_of_their_mean_size": 13.6}, "rev-vdW-DF2 against r²SCAN+rVV10": {"on_each_member's_sign": {"agree": 6, "disagree": 0}, "on_each_pair's_order": {"agree": 15, "disagree": 0}, "mean_difference": 0.0683, "mean_absolute_difference_as_percent_of_the_mean_size": 4.8, "mean_absolute_difference_in_changes_between_members_as_percent_of_their_mean_size": 13.0}, "ωB97M-V against r²SCAN+rVV10": {"on_each_member's_sign": {"agree": 6, "disagree": 0}, "on_each_pair's_order": {"agree": 15, "disagree": 0}, "mean_difference": -0.17, "mean_absolute_difference_as_percent_of_the_mean_size": 8.9, "mean_absolute_difference_in_changes_between_members_as_percent_of_their_mean_size": 10.6}, "RPBE against r²SCAN+rVV10": {"on_each_member's_sign": {"agree": 6, "disagree": 0}, "on_each_pair's_order": {"agree": 15, "disagree": 0}, "mean_difference": 0.0667, "mean_absolute_difference_as_percent_of_the_mean_size": 13.9, "mean_absolute_difference_in_changes_between_members_as_percent_of_their_mean_size": 35.7}}}]}